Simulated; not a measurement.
{"film": "amorphous InGaZnO₄ of low density (5.53 g/cm³)", "defect": "one H in an oxygen vacancy", "series": "Single H atoms in oxygen vacancies in amorphous InGaZnO₄ of low density (5.53 g/cm³), from site to site", "method": "Plane-wave PAW DFT in our DFT code, at the one k-point (¼, ¼, ¼) and at the film's own fixed lattice. r²SCAN found the structures, with the middle of a smooth cutoff at 330 eV in the searches and then at 540 eV. HSE06, DD-PBE0 and HISS are single points at those structures, at 510 eV. DD-PBE0 has 1/ε∞ = 0.292 of exact exchange, by the film's calculated ε∞, and HISS is a double range-separated hybrid. An even number of electrons was relaxed without spin, and then tested for a lower magnetic state in r²SCAN, but in the hybrids only at saddles with a narrow gap. \"HSE06, relaxed\" is no single point, but has each structure converged again in HSE06. At each charge DFT relaxed starting structures about the site, and for a full shell that stayed there a learned potential proposed more. The lowest form at the site was taken, which needn't be the lowest in the cell. Where hops were searched, it then settled, step by step, into any lower minimum that it reaches with its electrons kept, either over less than 0.2 eV or, if that minimum is no hop away, by a way no higher than its lowest hop. Values are for the settled form unless they say otherwise. Only forms with the H on metal were searched, and a hydroxyl beside trapped electrons may lie lower. Further electrons count as the defect's if a metal within 4.2 Å of the H has a good share of them, so their trap may be a new bond beside it. Some starts at −1 moved metals or an O by 1 to 3 Å to make room for one, and how fast such a form arises is unknown. The learned potential followed up only the first round of those starts, and only where that gave a new or lower form. A hop moves an O or H by over 1.5 Å to another site, or changes what an H is bonded to. It keeps any trapped electrons at every minimum and saddle on its way, and in r²SCAN has a barrier back of at least 0.15 eV. Its barrier is r²SCAN's highest saddle over the start, with no zero-point energy or correction for images. Where it has several, those within 0.1 eV of that one were tested too, and some lower ones, as where its prefactor is large. Its rate adds the waiting time over any of them that lengthens the wait by a quarter or more in some method. An untested one may still be the slowest. A rate is along that one way, and counts no time in any minimum but the start. A hop's end may fall further. A single hop may be undone, so these aren't the activation energies of diffusion. Climbing-image nudged elastic bands (NEBs) ran towards the likeliest neighbouring minima. A saddle was sought at each hump, and any that converged was relaxed down both sides, until saddles, or NEBs with no hump, joined the two ends, or a few rounds had run. The lowest hops found are given, with each sort of end in turn. Rates are from harmonic transition-state theory with quantum modes and no thermal expansion, times Skodje and Truhlar's tunnelling factor for a parabolic barrier. A prefactor is one saddle's rate divided by exp(−barrier/kT), so it includes the zero-point energy, which the barrier leaves out. Every method's rate has r²SCAN's prefactor, in which any other mode within 15 cm⁻¹ of zero counts as 15. The modes are the whole cell's, at the lower cutoff. Structures and charges are r²SCAN's. In, Ga and Zn count as bonded to O within 2.65, 2.35 and 2.5 Å, and to H within 2.45, 2.2 and 2.25. A bond to O is broken or made if it passes that by 0.15 Å on both sides. Coordinates are in Å from the O, the vacant site, the H or the middle of two H.", "film's_making": "The film is modelled by 8 cubic, periodic and stoichiometric cells of 168 atoms, with no surface and no hydrogen of their own. A learned potential cooled each from a melt, at 10 K/ps from 1,900 to 700 K, in a swollen box that it then released, which left it less dense, with wider voids. r²SCAN relaxed the cells to zero pressure, though a cube keeps a shear stress of about 1 GPa, and aged them: it put a vacancy (neutral, and +2) or a proton at each O, or a hydride beside each metal atom, relaxed, undid that and relaxed again, and kept any form that was over 0.04 eV lower with no O–O or metal–metal bond. A wider search can still find lower ones. A sputtered or ALD film isn't made so, and its structure may differ.", "known_errors": "At 34 sites r²SCAN's search was repeated with twice the effort and another seed. Of their 50 lowest barriers, 37 stayed within 0.05 eV. The rest moved by a median of 24%, and three several-fold, mostly as the defect began in another form. At the full cutoff and with opposite finite differences, 12 hops' r²SCAN prefactors moved by 0.08 of a decade (root mean square; 20%), but the harmonic approximation itself wasn't tested. Converged again in cells eight times as large, in r²SCAN at the lower cutoff, 61 barriers moved by 0.10 eV (root mean square; 12% of their mean), and most where the defect rearranges the film widely. Nine more had saddles whose filled level lay over r²SCAN's conduction edge or within 0.3 eV of it, and at least four of those ionised. Even with their electrons kept at the defect, the nine fell by 25% on average (17% in HSE06 at those structures), and two by over 75%. At the same structures, 31 r²SCAN barriers differed in VASP by 0.05 eV (root mean square; 6%). Against the RPA at the same structures, 36 barriers of defects with H were on average 12% lower in r²SCAN, and 7 to 8% in HSE06 and DD-PBE0, while HISS's scattered by 12%. For 24 of bare vacancies, the root mean square difference was 5% in HSE06 and DD-PBE0, 10% in r²SCAN and 14% in HISS.", "lab_check": "We found no measured barrier or rate that is known to be this defect's, so these values are unchecked. Models of films' anneals and transistors' drift that were built on like calculations have missed their tests against measurements.", "cell": {"atoms": "In24 Ga24 Zn24 O96", "side_Å": 13.14, "film's_density_g/cm³": 5.53}, "site": "cell 7, site 136 (InGaZn), an O that was chosen at random, apart from its cell's others", "charges": [{"charge": "+1", "start": {"vacant_O_site_in_the_perfect_film": {"its_metals_(and_how_many_O_each_has)": "Ga at 1.86 Å (4 O), Zn at 1.96 Å (4 O), In at 2.11 Å (5 O)", "Bader_charge_e": -1.29, "electron's_potential_energy_over_the_mean_at_O_eV": -0.02}, "hydrogen_is": "H on metal", "hydrogen": [{"nearest_O_Å": 2.576, "its_metals": "Zn at 1.82 Å (3 O), In at 1.90 Å (4 O)", "Bader_charge_e": -0.42}]}, "search": "71 relaxations at neighbouring places, 53 NEBs and 68 saddles", "ionising": "It can give electrons to the conduction band, as it becomes a hydroxyl. In r²SCAN the lowest such way found has its top 2.03 eV over the start. That is only an upper bound, and has no rate, since the band lies well over its true edge at this k-point.", "hops": [{"hop": "from H on metal to a hydroxyl", "saddles_on_the_way": 4, "H_moves_Å": [2.43], "film's_change": {"furthest_move": "Zn by 0.67 Å", "move_over_0.5_Å": "1 Zn and 1 O", "bonds_broken": "1 Zn–O", "bonds_made": "2 Ga–O and 2 Zn–O"}, "saddle": {"its_unstable_mode_moves_most": "H", "hydrogen": [{"nearest_O_Å": 1.325, "next_O_Å": 3.06, "between_those_O_Å": 3.15, "nearest_O's_metals": "Ga at 1.89 Å (4 O), Ga at 1.89 Å (4 O), Ga at 2.12 Å (5 O)", "its_metals": "In at 1.96 Å (4 O)", "Bader_charge_e": 0.15}], "atoms_within_3.5_Å_of_the_moving_H_xyz": "H 0.00 0.00 0.00; O 1.03 0.41 -0.73; In -1.56 -0.46 1.09; Ga 1.82 1.81 0.28; Ga 1.99 -1.02 -1.51; Ga 0.83 1.72 -2.38; O 0.64 2.58 1.52; O -0.96 1.52 -2.51; O -2.00 -1.40 -2.17; O -0.43 -2.48 2.13; O 2.57 -2.08 -0.07; O 0.81 -1.88 -2.62; O -2.52 1.54 1.75; In 1.37 -2.94 1.30", "imaginary_wavenumber_cm⁻¹": 1131}, "end": {"hydrogen_is": "a hydroxyl", "hydrogen": [{"nearest_O_Å": 1.012, "next_O_Å": 2.83, "between_those_O_Å": 2.86, "nearest_O's_metals": "Ga at 1.93 Å (4 O), Ga at 1.93 Å (4 O), Ga at 2.21 Å (5 O)", "Bader_charge_e": 0.52}], "trapped_electrons": {"of_the_highest_filled_level": "In with 4 O has 25% (and gains 0.90 e)"}}, "end_over_the_start_eV": {"r²SCAN": 0.42, "HSE06": 0.49, "DD-PBE0": 0.58, "HISS": 0.84, "HSE06, relaxed": 0.46}, "barrier_eV": {"r²SCAN": 0.65, "HSE06": 0.75, "DD-PBE0": 0.84, "HISS": 1.09, "HSE06, relaxed": 0.74}, "barrier's_range_across_methods": {"eV": 0.44, "percent_of_their_mean": 54}, "repeats": [{"method": "Exact exchange with RPA correlation in our DFT code, on r²SCAN's orbitals, with a screening cutoff of 200 eV and at the same k-point and structures. The program warns of so coarse a mesh, but in one InGaZnO₄ cell a 2×2×2 one moved a level and two barriers by under 0.01 eV (about 1% of a barrier).", "barrier_eV": 0.8}], "zero-point_change_eV": -0.12, "rates": {"100 °C": {"prefactor_THz": 1500.0, "log10_of_the_rate_per_second": {"r²SCAN": 6.4, "HSE06": 5.0, "DD-PBE0": 3.9, "HISS": 0.4, "HSE06, relaxed": 5.2}, "range_in_decades": 6.0, "H's_rate_over_D's": 2.3}, "250 °C": {"prefactor_THz": 580.0, "log10_of_the_rate_per_second": {"r²SCAN": 8.5, "HSE06": 7.5, "DD-PBE0": 6.7, "HISS": 4.2, "HSE06, relaxed": 7.6}, "range_in_decades": 4.3, "H's_rate_over_D's": 1.8}, "400 °C": {"prefactor_THz": 390.0, "log10_of_the_rate_per_second": {"r²SCAN": 9.7, "HSE06": 8.9, "DD-PBE0": 8.3, "HISS": 6.4, "HSE06, relaxed": 9.1}, "range_in_decades": 3.3, "H's_rate_over_D's": 1.6}}}, {"hop": "H moves among the metals", "saddles_on_the_way": 1, "H_moves_Å": [2.55], "film's_change": {"furthest_move": "Zn by 0.88 Å", "move_over_0.5_Å": "2 Zn, 3 O and 1 In", "bonds_broken": "1 Ga–O and 1 Zn–O", "bonds_made": "1 In–O"}, "saddle": {"its_unstable_mode_moves_most": "H", "hydrogen": [{"nearest_O_Å": 2.537, "its_metals": "Zn at 1.72 Å (3 O), Zn at 2.12 Å (3 O)", "Bader_charge_e": -0.47}], "atoms_within_3.5_Å_of_the_moving_H_xyz": "H 0.00 0.00 0.00; Zn 1.69 0.27 0.10; Zn -0.61 1.51 1.36; O 1.22 0.92 2.03; O 1.76 1.70 -1.29; In -0.16 -2.51 -1.14; O -2.09 -1.88 -0.78; Ga 0.24 2.14 -2.12; O 1.08 -1.70 -2.50; O -0.92 2.96 -0.88; O -2.17 0.80 2.24; O -0.57 -1.68 2.69; O -0.50 0.78 -3.14; Ga 0.71 -0.38 3.27; Zn -2.40 -1.26 2.00; In -3.29 -0.24 -1.09; O 3.45 -0.42 0.24", "imaginary_wavenumber_cm⁻¹": 219}, "end": {"hydrogen_is": "H on metal", "hydrogen": [{"nearest_O_Å": 2.747, "its_metals": "Zn at 1.69 Å (3 O), In at 1.89 Å (4 O)", "Bader_charge_e": -0.44}]}, "end_over_the_start_eV": {"r²SCAN": 0.16, "HSE06": 0.25, "DD-PBE0": 0.3, "HISS": 0.4, "HSE06, relaxed": 0.22}, "barrier_eV": {"r²SCAN": 0.66, "HSE06": 0.72, "DD-PBE0": 0.77, "HISS": 0.89, "HSE06, relaxed": 0.71}, "barrier's_range_across_methods": {"eV": 0.23, "percent_of_their_mean": 30}, "zero-point_change_eV": -0.07, "rates": {"100 °C": {"prefactor_THz": 32.0, "log10_of_the_rate_per_second": {"r²SCAN": 4.5, "HSE06": 3.8, "DD-PBE0": 3.1, "HISS": 1.5, "HSE06, relaxed": 3.9}, "range_in_decades": 3.1, "H's_rate_over_D's": 1.3}, "250 °C": {"prefactor_THz": 23.0, "log10_of_the_rate_per_second": {"r²SCAN": 7.0, "HSE06": 6.4, "DD-PBE0": 5.9, "HISS": 4.8, "HSE06, relaxed": 6.5}, "range_in_decades": 2.2, "H's_rate_over_D's": 1.2}, "400 °C": {"prefactor_THz": 20.0, "log10_of_the_rate_per_second": {"r²SCAN": 8.3, "HSE06": 7.9, "DD-PBE0": 7.5, "HISS": 6.6, "HSE06, relaxed": 8.0}, "range_in_decades": 1.7, "H's_rate_over_D's": 1.2}}}, {"hop": "from H on metal to a hydroxyl", "saddles_on_the_way": 2, "H_moves_Å": [4.01], "film's_change": {"furthest_move": "In by 0.95 Å", "move_over_0.5_Å": "1 In and 2 O", "bonds_broken": "2 In–O, 1 Ga–O and 1 Zn–O", "bonds_made": "2 In–O and 1 Zn–O"}, "saddle": {"its_unstable_mode_moves_most": "H", "hydrogen": [{"nearest_O_Å": 1.571, "its_metals": "In at 1.79 Å (3 O)", "Bader_charge_e": 0.0}], "atoms_within_3.5_Å_of_the_moving_H_xyz": "H 0.00 0.00 0.00; O -0.77 -0.44 -1.29; In -0.46 0.28 1.70; In 0.30 -2.26 -1.07; O 2.38 1.22 -0.23; O -2.54 0.20 1.04; Zn -2.51 -1.07 -0.52; O 1.87 -1.13 -1.95; O 0.31 2.30 -2.04; In -1.03 0.82 -2.86; Ga 3.14 -0.32 -0.90; O -1.68 -2.84 -0.46; O -1.16 2.26 2.32; O 1.31 -3.17 0.60", "imaginary_wavenumber_cm⁻¹": 881}, "end": {"hydrogen_is": "a hydroxyl", "hydrogen": [{"nearest_O_Å": 0.973, "next_O_Å": 2.34, "between_those_O_Å": 2.83, "nearest_O's_metals": "Zn at 2.08 Å (4 O), In at 2.11 Å (5 O), In at 2.32 Å (5 O)", "Bader_charge_e": 0.56}], "trapped_electrons": {"of_the_highest_filled_level": "In with 3 O has 35% (and gains 0.97 e)"}}, "end_over_the_start_eV": {"r²SCAN": -0.4, "HSE06": -0.44, "DD-PBE0": -0.38, "HISS": -0.23, "HSE06, relaxed": -0.44}, "barrier_eV": {"r²SCAN": 0.74, "HSE06": 0.81, "DD-PBE0": 0.88, "HISS": 1.06, "HSE06, relaxed": 0.8}, "barrier's_range_across_methods": {"eV": 0.31, "percent_of_their_mean": 36}, "zero-point_change_eV": -0.07, "rates": {"100 °C": {"prefactor_THz": 140.0, "log10_of_the_rate_per_second": {"r²SCAN": 4.1, "HSE06": 3.2, "DD-PBE0": 2.3, "HISS": -0.1, "HSE06, relaxed": 3.3}, "range_in_decades": 4.2, "H's_rate_over_D's": 1.9}, "250 °C": {"prefactor_THz": 81.0, "log10_of_the_rate_per_second": {"r²SCAN": 6.7, "HSE06": 6.1, "DD-PBE0": 5.4, "HISS": 3.7, "HSE06, relaxed": 6.2}, "range_in_decades": 3.0, "H's_rate_over_D's": 1.6}, "400 °C": {"prefactor_THz": 65.0, "log10_of_the_rate_per_second": {"r²SCAN": 8.2, "HSE06": 7.8, "DD-PBE0": 7.2, "HISS": 5.9, "HSE06, relaxed": 7.8}, "range_in_decades": 2.3, "H's_rate_over_D's": 1.5}}}], "notes": ["It also shifts to and from a neighbouring place, over less than 0.2 eV and with too low a barrier back to count as a hop."]}], "note_on_the_runs": "A run of rough relaxations has up to four, with the time of all and the steps of the longest.", "run_times": ["rough r²SCAN relaxations of a search, in our DFT code, 25 runs (168 atoms): 361 to 798 s each on 8 vCPUs (AMD EPYC, Intel Xeon).", "rough r²SCAN bands, with their saddles and descents, in our DFT code, 53 runs (168 atoms): 139 to 3,869 s each on 8 vCPUs (AMD EPYC, Intel Xeon).", "r²SCAN saddle search and single point, in our DFT code, 4 runs (168 atoms): 286 to 595 s each on 8 vCPUs (AMD EPYC).", "single points in HSE06, DD-PBE0, HISS, with the search for lower states, in our DFT code, 6 runs (168 atoms): 41 to 57 s each on one H200.", "HSE06 saddle search and single point, in our DFT code, 3 runs (168 atoms): 32 to 73 s each on one H200.", "r²SCAN relaxation and single point, in our DFT code, 3 runs (168 atoms): 239 to 321 s each on 8 vCPUs (AMD EPYC).", "HSE06 relaxation and single point, in our DFT code, 3 runs (168 atoms): 23 s each on one H200.", "the whole cell's rough r²SCAN force constants, by finite differences, in our DFT code, 4 runs (168 atoms): 179 to 210 s each on one H200.", "single point with r²SCAN, then the RPA, in our DFT code, 2 runs (168 atoms): 95 to 97 s each on one H200."]}